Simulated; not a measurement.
{"property": "migration barrier, by several methods", "host": "GaP", "host_structure": "zinc-blende", "defect": "interstitial Zr", "charge": 1, "unpaired_electrons": 3, "definition": "The highest point of the lowest path that was found on which the guest can travel without end in at least one direction, counted from the defect's lowest form (a form is a relaxed local minimum), at a fixed charge and spin. As for diffusion in equilibrium, the path needn't pass through that form, though a guest that starts there has to get out of it first. The guest may take a host atom's site while that atom stays beside it (within 3.3 Å for the lowest form, unless the path has a lower one, and about 4.7 Å on the way, or 0.3 Å more in the larger cell). It leaves out the energy to form the defect, and any trapping at others. That path is r²SCAN's, for travel in all three dimensions. A rough first look in r²SCAN tried the charges +4, +3, +2, +1 and 0. This one was taken as the lowest of those over part of the gap. It needn't be the stable one at a given Fermi level.", "in_every_method": "The structures are r²SCAN's, in fixed supercells on the host's r²SCAN lattice, and the other methods' values are at those. A method shares the doubts of those that it builds on. There is no zero-point, thermal or spin–orbit term, and the two functionals have no added dispersion term. The number of unpaired electrons is held. A charged cell has a uniform background, and no correction, which would nearly cancel in a barrier.", "check_against_measurements": "The measured barriers were of guests and vacancies, mostly in silicon, all under 2.1 eV, and none of a halogen. RPA+ and CCSD(T) came no nearer than r²SCAN. The search can miss a lower form or path, which no later method would mend, and a measured barrier can include trapping or be along a harder direction.", "methods": [{"method": "r²SCAN", "program": "dft", "how": "Plane-wave PAW DFT, on the host's r²SCAN lattice, with the supercell fixed and all atoms free. Forms were relaxed from many starts and joined by climbing-image elastic bands, in r²SCAN at 420 eV, in 64 sites with 2×2×2 k-points. The search then went on from its low forms and hops in 216 sites with one mean-value k-point. In all it took 193 relaxations and 140 bands in r²SCAN. r²SCAN's barrier is from single points on the deciding structures, at 520 eV with 2×2×2 k-points. Those runs were made earlier, and aren't among the times below.", "known_error": "It missed 20 measured barriers in covalent semiconductors by 0.11 eV on average (at worst 0.75 too low).", "doubts": ["Some of these results are doubtful; see the notes after them."], "barrier_eV": 2.33, "notes_on_the_results": {"doubts": ["If the spin changes on the way, to 1 unpaired electrons, the barrier in r²SCAN could be as low as 1.49 eV. The crossing between the spins wasn't calculated.", "If the spin changes on the way, to 1 unpaired electrons, the barrier in HSE06 could be as low as 1.59 eV. The crossing between the spins wasn't calculated. That was in the earlier runs, in which HSE06 also relaxed the structures."]}}, {"method": "HSE06", "program": "dft", "how": "r²SCAN's value, plus the change from r²SCAN to HSE06 in self-consistent single points, in 64 sites at 520 eV with 2×2×2 k-points.", "known_error": "It missed 20 measured barriers in covalent semiconductors by 0.14 eV on average (at worst 0.76 too low).", "barrier_eV": 2.46}, {"method": "RPA+ on r²SCAN's orbitals", "program": "dft", "how": "r²SCAN's value, plus the change from r²SCAN to exact exchange with random-phase correlation and a local short-range correction, evaluated once on r²SCAN's orbitals. That is for the whole cell of 64 sites at 500 eV, without the cores' correlation, at the one k-point (½, ½, 0).", "known_error": "It missed 19 measured barriers in covalent semiconductors by 0.11 eV on average (at worst 0.78 too low). Another k-point moved its change by up to 0.24 eV in a test with a small gap, and by 0.03 or less in four others.", "barrier_eV": 2.45, "each_run_with_its_scf": ["46.5 minutes on 32 vCPUs, with 26 GiB", "40.8 minutes on 32 vCPUs, with 25 GiB"]}, {"method": "RPA+ on HSE06's orbitals", "program": "dft", "how": "HSE06's value, plus the change from HSE06 to exact exchange with random-phase correlation and a local short-range correction, evaluated once on HSE06's orbitals. That is for the whole cell of 64 sites at 500 eV, without the cores' correlation, at the one k-point (½, ½, 0).", "known_error": "It missed 20 measured barriers in covalent semiconductors by 0.11 eV on average (at worst 0.77 too low). Other k-points moved its change by up to 0.05 eV in five hops in Si and Ge.", "barrier_eV": 2.45, "each_run_with_its_scf": ["61.3 minutes on 32 vCPUs, with 35 GiB", "45.1 minutes on 32 vCPUs, with 35 GiB"]}, {"method": "CCSD(T) embedded in RPA+", "program": "dft", "how": "The value in RPA+ on HSE06's orbitals, plus the change when coupled cluster with singles, doubles and perturbative triples replaces it for a region around the defect, in the same cell and at the same k-point. It keeps about 8 to 11 virtual natural orbitals for each occupied one, with an MP2 correction for more. The rest of the crystal stays in RPA+.", "known_error": "It missed 20 measured barriers in covalent semiconductors by 0.11 eV on average (at worst 0.73 too low). A larger region or more virtual orbitals moved it by up to 0.03 eV in five simple closed-shell hops.", "why_null": "It wasn't run, since a region of whole shells, with all the nearest neighbours of the atoms that change, would have over about 33 occupied orbitals, the limit that was set for these machines' memory.", "barrier_eV": null}], "structures": {"about": "r²SCAN's places in the smaller cell, in Å, of the atoms near the change, at the minimum and then at the saddle, where like atoms are paired by nearness. The saddle needn't lie beside the minimum, so the arrows needn't show a single hop, and an atom's periodic image may be nearer to the guest than the place that is shown.", "unit_cell_ang": [[5.451, 0.0, 0.0], [0.0, 5.451, 0.0], [0.0, 0.0, 5.451]], "supercell_ang": [[0.0, 0.0, 10.902], [10.902, 0.0, 0.0], [0.0, 10.902, 0.0]], "atoms": ["Zr 0.00 0.00 0.00 → -0.58 -0.76 0.64", "P 0.00 -2.77 0.00 → 0.02 -3.01 -0.17", "P 0.00 0.00 2.77 → -0.05 0.22 2.89", "P -2.77 0.00 0.00 → -2.88 0.08 0.05", "Ga 1.51 -1.51 1.51 → 1.68 -1.60 1.50", "Ga -1.51 -1.51 -1.51 → -1.43 -1.51 -1.71", "Ga 1.51 1.51 -1.51 → 1.33 1.34 -1.31", "Ga -1.51 1.51 1.51 → -1.47 1.66 1.46", "P 0.00 0.00 -2.77 → 0.01 0.00 -2.77", "P 0.00 2.77 0.00 → -0.01 2.79 0.00", "P 2.77 0.00 0.00 → 2.73 -0.05 0.03"]}, "run_times": ["r²SCAN single point, in the DFT code, 2 runs (65 atoms): 63 to 78 s each on 16 vCPUs (Intel Xeon).", "HSE06 single point, in the DFT code, 2 runs (65 atoms): 458 to 665 s each on 16 vCPUs (Intel Xeon).", "RPA+ single point on r²SCAN's orbitals, in the DFT code, 2 runs (65 atoms): 2,448 to 2,791 s each on 32 vCPUs (Intel Xeon).", "RPA+ single point on HSE06's orbitals, in the DFT code, 2 runs (65 atoms): 2,708 to 3,677 s each on 32 vCPUs (Intel Xeon)."]}